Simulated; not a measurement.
{"formula": "InCm2SbO7", "space_group": "Imma", "property": "orbital make-up of the electronic states", "method": {"name": "r²SCAN, with Löwdin's projections of the states", "program": "our DFT code", "known_error": "In our tests on 61 crystals, our DFT code and VASP agreed within 0.05 eV on a centre and 1 point on a share nine times in ten, but another choice of orbitals often changes a share by 10 to 60% of itself, and typically moves a centre by 0.1 eV, or by 0.3 for an early metal's d and 0.7 for a metal's p."}, "notes": ["Our DFT code projects the states on free atoms' orbitals, made orthogonal by Löwdin's method, and our own script averages over energy, so counts and shares are approximate.", "A shell's centre is the mean energy of the middle 80% of its filled states, over all its element's atoms, and its marks are the means around their 10% and 90% points. Its count includes its share of the bonds, so a formally empty shell has one too.", "What a shell has below the lowest energy that is counted, as in the 2s bands of N, O and F, is left out, so its count can be short.", "Energies are from the valence-band top, and states are counted down to −12 eV, or −17 for In 5s and Sb 5s. A shell may have gaps between its marks, so its centre is a mean and needn't be a level. Weight in a distant band can pull a mark far out, and the centre too.", "In reality the 5f states of Cm are much changed by spin–orbit coupling and by correlation, which are left out, so their figures are only a rough guide.", "The shares of the highest filled and the lowest empty state are means over any states that are degenerate with them. Those within 0.3 eV can differ, since a flatter band nearby can outweigh that state.", "The d shell of Cm is wide enough to take in part of the neighbours' states, so its weight in the filled states can be too high.", "These states are calculated without spin–orbit coupling, which would split In 5p and Sb 5p.", "The remaining notes are on the crystal's structure and ground state.", "Nearly all the compounds of Cm from which the hull is built are copies of like elements' compounds, so a missing competing phase is likelier than usual.", "The gap of an oxide of Zn, Cd, In or tetravalent Sn in r²SCAN is often half the real one.", "With spin–orbit coupling a gap in r²SCAN is usually too narrow, so it needn't be nearer the real one than the gap without.", "r²SCAN can choose the wrong magnetic order, or give one to a crystal that really has none."], "caution": "Some of these results are doubtful; see the notes after them.", "values": {"filled_shells": {"In 5s": {"electrons_per_atom": 0.5, "centre_eV": -5.37, "lower_mark_eV": -7.4, "upper_mark_eV": -3.0}, "In 5p": {"electrons_per_atom": 0.7, "centre_eV": -3.81, "lower_mark_eV": -5.6, "upper_mark_eV": -2.1}, "Cm 6d": {"electrons_per_atom": 1.1, "centre_eV": -3.48, "lower_mark_eV": -5.2, "upper_mark_eV": -1.8}, "Cm 5f": {"electrons_per_atom": 7.1, "centre_eV": -1.26, "lower_mark_eV": -2.6, "upper_mark_eV": -0.5}, "Sb 5s": {"electrons_per_atom": 0.7, "centre_eV": -8.7, "lower_mark_eV": -9.6, "upper_mark_eV": -5.9}, "Sb 5p": {"electrons_per_atom": 1.1, "centre_eV": -5.41, "lower_mark_eV": -7.0, "upper_mark_eV": -3.5}, "O 2p": {"electrons_per_atom": 4.9, "centre_eV": -3.09, "lower_mark_eV": -5.6, "upper_mark_eV": -1.3}}, "shares_within_0.3_eV_of_the_valence_band_top_percent": {"Cm 5f": 57, "O 2p": 39, "Cm 6d": 1, "In 5p": 1, "the rest": 2}, "shares_within_0.3_eV_of_the_conduction_band_bottom_percent": {"Sb 5s": 20, "O 2p": 19, "In 5s": 12, "Cm 6d": 2, "Cm 5f": 1, "the rest": 46}, "shares_of_the_highest_filled_state_percent": {"O 2p": 51, "Cm 5f": 47, "the rest": 1}, "shares_of_the_lowest_empty_state_percent": {"Sb 5s": 19, "O 2p": 15, "In 5s": 13, "Cm 6d": 2, "the rest": 51}}, "structure": {"cell": {"a": 7.428, "b": 7.583, "c": 10.604}, "sites": [["In", "4c", 0.25, 0.25, 0.25], ["Cm", "4a", 0, 0, 0], ["Cm", "4d", 0.25, 0.25, 0.75], ["Sb", "4b", 0, 0, 0.5], ["O", "4e", 0, 0.25, 0.1504], ["O", "4e", 0, 0.25, 0.5649], ["O", "4e", 0, 0.25, 0.8724], ["O", "16j", 0.1967, 0.0277, 0.376]], "relaxed_in": "r²SCAN", "starting_structure": "a guess, made by putting other elements into another crystal's structure, with its cell estimated from like compounds, by learned potentials and a fit to DFT's volumes"}, "ground_state": {"method": "r²SCAN", "program": "our DFT code", "energy_above_hull_meV_per_atom": 0, "magnetic_order": "ferrimagnetic"}, "notes_on_the_results": {"notes": ["The rest of the states lies in shells that aren't named, such as most elements' outer s, or in no orbital, as between the atoms. At the conduction-band bottom it is so large that the named shells are a poor description. Most metals' empty p shells aren't projected on, so their neighbours' counts and shares take in part of that weight.", "The remaining notes are on the crystal's structure and ground state.", "Its opposed Cm moments are equal, as in an antiferromagnet, and it counts as ferrimagnetic only because no symmetry relates their sites."]}, "run_times": {"this_property": ["Our DFT code, r²SCAN single point with density of states (22 atoms, 4×4×4 k-mesh, 9×9×9 k-mesh for the density of states, spin-polarised): 69 s on 16 vCPUs (Intel Xeon)."]}}